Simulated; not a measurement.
{"property": "the segregation of a surface solute to a step, and its effect on the step's energy", "crystal": "fcc Rh", "terrace": "(111)", "step": "the B step (close-packed, with a triangular microfacet)", "guest": "Ni", "series": ["Solutes at the B step (close-packed, with a triangular microfacet) on Rh(111), by the guest", "Ni as a solute at steps, by the surface and its step"], "method": "Plane-wave PAW DFT in VASP 6.6.1, in PBEsol, RPBE and LDA, with the datasets Ni and Rh (made for PBE), a cutoff of 400 eV and 0.3 eV of first-order Methfessel–Paxton smearing, from which the energies are extrapolated to none. PBEsol relaxed the atoms, keeping their symmetry, until no force passed 0.019 eV/Å, with rough real-space projectors and 8 k-points in the whole zone. Each method's energy is a single point on that structure, stretched to the method's own bulk lattice, on 18 k-points in PBEsol and as dense a mesh in the others. The guest began with 1 μB (shared over all its dataset's valence electrons) in every run, with collinear spins, from a density without spin. The guest's moment is that within its PAW sphere. Rh is nearly magnetic, so the LDA takes the place of r²SCAN+rVV10, which in a test with Co in Rh gave the whole slab a spin-density wave. There is no spin–orbit, zero-point or thermal term. No reconstruction was tried, though some real faces and edges have one. The slab is a (332) vicinal face of 81 atoms, about 5 layers thick with its lowest 39 atoms held, whose terraces are 12.3 Å wide. It has one guest in each 8.0 Å along the steps. All sites share that cell and k-mesh, and the single points have a dipole correction.", "definitions": "The guest took the place of one Rh atom in the top layer: in the terrace's middle, in the step's edge, or in its foot, which is the lower terrace's first bare row. It was also added against the step, where the next row would begin, and in each sort of hollow in the terrace's middle. Those slabs have one more Rh atom, which is counted at the bulk metal's energy, as if it came from a kink. Deeper sites, kinks and pairs of guests weren't tried, and any of them may lie lower. The binding is the lowest energy in the terrace's middle less the lowest at the step, so a positive one means that the guest gathers at steps. The ratio of occupancies is the Boltzmann factor of that alone, for dilute guests in equilibrium. The change in the step's energy is for moving one guest from the terraces to each 8.0 Å of step. Distances are PBEsol's, with the edge and the terrace's plane taken at the unrelaxed sites, and neighbours' coordinates are along the step, across it towards the lower terrace, and up from the terrace. A change in the work function is from the clean slab's, is converged only to about 0.04 eV, and is left out where a run's density hadn't settled enough for that.", "known_errors": "This method missed our check against 30 observations of whether a guest gathers at steps, which asked it to beat always guessing steps. The sign of r²SCAN+rVV10's binding was right in 27 of the 29 that it was run on, and PBEsol's and RPBE's in 28 of 30, exactly as many as by that guess. Every wrong sign was that of a binding within about 0.06 eV of zero, and r²SCAN+rVV10's for Fe in Pt compared unlike magnetic states. The test is weak: only two of the observed guests stay on terraces, several were seen as rows and not as single atoms, and it doesn't test the binding's size. Those counts are for our usual k-mesh. On a denser one, r²SCAN+rVV10's binding of S on Cu(100) goes from just under zero to 0.02 eV, which makes that sign wrong too. The cell's size is the largest numerical error that we found. In PBEsol tests of guests on Cu, Mo and Ru, terraces about 1.5 times as wide moved the binding by 0.01 to 0.12 eV, which is 5 to 40% of those over 0.1 eV. From five to seven layers, that of Cu in Mo ranged from 0.30 to 0.35 eV. From five to eight, that of In in Cu fell from 0.13 to 0.09 eV, though on a denser k-mesh only from 0.11 to 0.10. Denser meshes moved four guests' bindings by at most 0.02 eV (17%), but that of S on a thinner slab of Cu(100) from 0.03 to 0.06 eV. For 40 guests on Cu and Ag that we chose for their sensitivity to the mesh, one 1.4 times as dense each way as our usual one moved the bindings by a median of 0.03 eV and by at most 0.05 eV, and those over 0.1 eV by 4 to 30%. On Al, a mesh 1.7 times as dense each way as our usual one moved them by up to 0.05 eV, which took that of Ag from 0.25 to 0.20 eV (20%). Relaxing in each method moved those of In and O on Cu, which have no spin, by under 0.01 eV (5%). In r²SCAN+rVV10 it lowered that of Mo in Cu, whose moment differs between methods, by 0.03 eV (19%). Randomly moved starts found no lower site in four cases.", "binding_to_the_step_eV": {"PBEsol": 0.16, "RPBE": 0.11, "LDA": 0.18}, "agreement": "The methods agree on its sign, and their range is 45% of their mean.", "energies_relative_to_that_in_the_terrace_eV": {"in the edge": {"PBEsol": -0.16, "RPBE": -0.11, "LDA": -0.18}, "in the foot": {"PBEsol": 0.16, "RPBE": 0.12, "LDA": 0.17}, "added against the step": {"PBEsol": 0.23, "RPBE": 0.22, "LDA": 0.22}, "added on the terrace": {"PBEsol": 1.07, "RPBE": 0.86, "LDA": 1.12}}, "lowest_at_the_step": {"PBEsol": "in the edge", "RPBE": "in the edge", "LDA": "in the edge"}, "check_of_the_k_mesh": "On the relaxations' mesh, which is about 1.5 times as coarse each way, PBEsol's binding changes by +7 meV (4%), and its energies relative to the terrace by up to 9 meV. The values' own mesh usually errs by much less.", "log10_of_the_ratio_of_the_best_step_site's_occupancy_to_the_best_terrace_site's": {"25 °C": {"PBEsol": 2.7, "RPBE": 1.8, "LDA": 3.0}, "200 °C": {"PBEsol": 1.7, "RPBE": 1.2, "LDA": 1.9}, "400 °C": {"PBEsol": 1.2, "RPBE": 0.8, "LDA": 1.3}}, "change_in_the_step's_energy_at_this_coverage_meV_per_ang": {"PBEsol": -20, "RPBE": -13, "LDA": -22}, "clean_step_energy_from_thicker_slabs_meV_per_ang": {"PBEsol": 195, "RPBE": 148, "LDA": 209}, "sites": [{"site": 1, "place": "in the terrace", "nearest_atoms": "3 Rh beneath the surface at 2.57 to 2.58 Å and 6 Rh of the terrace at 2.63 to 2.67 Å", "above_the_terrace's_plane_ang": -0.12, "energy_relative_to_that_in_the_terrace_eV": {"PBEsol": 0.0, "RPBE": 0.0, "LDA": 0.0}, "change_in_the_work_function_eV": {"PBEsol": -0.01}, "moment_muB": {"PBEsol": 0.0, "RPBE": 0.1, "LDA": 0.0}, "neighbours_from_the_guest_ang": ["Rh 1.33 0.77 -2.06", "Rh -1.33 0.77 -2.06", "Rh 0.00 -1.53 -2.07", "Rh 1.32 -2.27 0.07", "Rh -1.32 -2.27 0.07", "Rh 1.32 2.30 0.05", "Rh -1.32 2.30 0.05", "Rh 2.67 0.01 0.06", "Rh -2.67 0.01 0.06"]}, {"site": 2, "place": "in the edge", "nearest_atoms": "1 Rh beneath the surface at 2.45 Å, 2 Rh of the foot at 2.54 Å, 2 Rh of the terrace at 2.55 Å and 2 Rh of the edge at 2.67 Å", "beyond_the_edge_ang": -0.16, "above_the_edge_ang": -0.2, "energy_relative_to_that_in_the_terrace_eV": {"PBEsol": -0.16, "RPBE": -0.11, "LDA": -0.18}, "change_in_the_work_function_eV": {"PBEsol": 0.0}, "moment_muB": {"PBEsol": 0.0, "RPBE": 0.4, "LDA": 0.0}, "neighbours_from_the_guest_ang": ["Rh 0.00 -1.40 -2.02", "Rh -1.32 0.97 -1.94", "Rh 1.32 0.97 -1.94", "Rh -1.33 -2.18 0.12", "Rh 1.33 -2.18 0.12", "Rh 2.67 0.05 0.09", "Rh -2.67 0.05 0.09"]}, {"site": 3, "place": "in the foot", "nearest_atoms": "2 Rh of the edge at 2.58 Å, 5 Rh beneath the surface at 2.62 to 2.70 Å, 2 Rh of the terrace at 2.62 Å and 2 Rh of the foot at 2.67 Å", "beyond_the_edge_ang": 0.8, "above_the_edge_ang": -2.2, "energy_relative_to_that_in_the_terrace_eV": {"PBEsol": 0.16, "RPBE": 0.12, "LDA": 0.17}, "change_in_the_work_function_eV": {"PBEsol": 0.0}, "moment_muB": {"PBEsol": 0.0, "RPBE": 0.1, "LDA": 0.0}, "neighbours_from_the_guest_ang": ["Rh 1.30 -0.89 2.04", "Rh -1.30 -0.89 2.04", "Rh 1.33 0.70 -2.15", "Rh -1.33 0.70 -2.15", "Rh 1.32 2.26 -0.02", "Rh -1.32 2.26 -0.02", "Rh 2.67 0.00 0.04", "Rh -2.67 0.00 0.04", "Rh 0.00 -1.59 -2.15", "Rh 1.33 -2.35 -0.02", "Rh -1.33 -2.35 -0.02"]}, {"site": 4, "place": "added against the step", "nearest_atoms": "1 Rh of the foot at 2.38 Å, 2 Rh of the terrace at 2.52 Å and 2 Rh of the edge at 2.54 Å", "beyond_the_edge_ang": 2.11, "above_the_edge_ang": -0.27, "energy_relative_to_that_in_the_terrace_eV": {"PBEsol": 0.23, "RPBE": 0.22, "LDA": 0.22}, "change_in_the_work_function_eV": {"PBEsol": -0.04}, "moment_muB": {"PBEsol": 0.0, "RPBE": 0.4, "LDA": 0.0}, "neighbours_from_the_guest_ang": ["Rh 0.00 -1.36 -1.95", "Rh -1.34 0.97 -1.91", "Rh 1.34 0.97 -1.91", "Rh -1.33 -2.16 0.16", "Rh 1.33 -2.16 0.16"]}, {"site": 5, "place": "added on the terrace, in an hcp hollow", "nearest_atoms": "3 Rh of the terrace at 2.36 to 2.37 Å", "above_the_terrace's_plane_ang": 1.69, "energy_relative_to_that_in_the_terrace_eV": {"PBEsol": 1.07, "RPBE": 0.86, "LDA": 1.12}, "change_in_the_work_function_eV": {"PBEsol": -0.31}, "moment_muB": {"PBEsol": 0.5, "RPBE": 0.8, "LDA": 0.0}, "neighbours_from_the_guest_ang": ["Rh -1.41 -0.80 -1.72", "Rh 1.41 -0.80 -1.72", "Rh 0.00 1.62 -1.73"]}, {"site": 6, "place": "added on the terrace, in an fcc hollow", "nearest_atoms": "3 Rh of the terrace at 2.37 to 2.38 Å", "above_the_terrace's_plane_ang": 1.72, "energy_above_this_place's_lowest_in_the_relaxations_eV": {"PBEsol": 0.03}, "moment_muB": {"PBEsol": 0.1}}], "clean_slab_in_PBEsol": {"work_function_eV": 5.08, "atom_of_the_terrace": {"neighbours_within_3.2_ang": 9, "filled_d_states'_centre_relative_to_the_Fermi_level_eV": -2.54}, "atom_of_the_foot": {"neighbours_within_3.2_ang": 11, "filled_d_states'_centre_relative_to_the_Fermi_level_eV": -2.91}, "atom_of_the_edge": {"neighbours_within_3.2_ang": 7, "filled_d_states'_centre_relative_to_the_Fermi_level_eV": -2.35}}, "bulk_lattices_ang": {"PBEsol": {"a": 3.774}, "RPBE": {"a": 3.848}, "LDA": {"a": 3.754}}, "run_times": ["PBEsol fit of a bulk lattice, in VASP (1 atoms): 28 s on 16 vCPUs (Intel Xeon).", "RPBE fit of a bulk lattice, in VASP (1 atoms): 28 s on 16 vCPUs (AMD EPYC).", "LDA fit of a bulk lattice, in VASP (1 atoms): 46 s on 16 vCPUs (AMD EPYC).", "PBEsol relaxation of a slab, in VASP (27 atoms): 753 s on 16 vCPUs (AMD EPYC).", "PBEsol relaxation of a slab, in VASP, 6 runs (81 to 82 atoms): 1,603 to 5,589 s each on 32 vCPUs (AMD EPYC, Intel Xeon).", "PBEsol single point of a slab, in VASP, 7 runs (81 to 82 atoms): 611 to 2,541 s each on 32 vCPUs (AMD EPYC, Intel Xeon).", "RPBE single point of a slab, in VASP, 5 runs (81 to 82 atoms): 2,306 to 3,820 s each on 32 vCPUs (AMD EPYC, Intel Xeon).", "LDA single point of a slab, in VASP, 5 runs (81 to 82 atoms): 1,867 to 2,771 s each on 32 vCPUs (AMD EPYC, Intel Xeon)."]}